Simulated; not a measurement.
{"subject": "Diffusion of the N interstitial along the Σ17 (410)[001] symmetric tilt boundary of TiN (rock salt)", "series": ["Interstitials diffusing along the Σ17 (410)[001] symmetric tilt boundary of TiN (rock salt), in which the moving element changes", "Diffusion of the N interstitial along grain boundaries of TiN (rock salt), in which the boundary changes"], "method": "Plane-wave PAW r²SCAN, at a cutoff of 510 eV, with no spin–orbit coupling, zero-point energy, tunnelling or entropy. The periodic cell has 184 sites and one defect, 8.5 Å from its images. Its size is fixed, as are the atoms at its second boundary, 13.1 Å away. The perfect crystal's cell has 128 sites, and meshes that are about as dense. A learned potential proposed the defect's forms and the hops between them, some of several atoms at once, within about 4.5 Å of the boundary. An optimiser of ours then relaxed on r²SCAN's forces the forms that might be lowest, and the forms and saddles of the lowest routes, aiming at 0.03 eV/Å, on 5 k-points and with a Gaussian smearing of 0.25 eV. Those runs had no spin. Hops in which atoms pass from site to site in a ring round the cell were left out. Each relaxed hop was traced from end to end, in steps that move no atom by more than about 1 Å, so a short one may have no points but its ends and its top. No frequencies were calculated. Each energy is a single point on 29 k-points, with a search for lower electronic states, extrapolated from a smearing of 0.15 eV. There the program solves a few k-points and interpolates to the rest, and the search's trials take a coarser mesh. The other methods are such single points on r²SCAN's deciding structures, on 29 k-points, scaled to their own volume of TiN: PBEsol (480 eV, lengths × 0.9931) and RPBE (480 eV, lengths × 1.01). Lengths, charges and moments are r²SCAN's. A route is a chain of hops that carries the defect on without end, at least partly along the named direction, and its migration barrier is its highest point over that defect's lowest form. Of the host's atoms only N was sent from site to site, so forms and routes with antisites weren't sought, though any that turned up count. They could raise or lower the barrier. The clean boundary has the crystal's composition, and a strongly bound defect may mean that a real one doesn't. Each migration barrier counts from the lowest state in its own cell, so where the boundary binds the mover it can have a higher one than the crystal and still carry more.", "known_errors": "In random cases without a gap, a second search, twice as hard and on another potential, changed the easiest direction's value by 0.03 eV on average (2% of the mean value), and by over 0.1 eV in 4 of 32, and the other direction's by 0.02 eV on average (1% of the mean value), and by over 0.1 eV in 3 of 32. In tests, mostly of metals' grain boundaries, a new search in a cell of about twice the area changed the easiest direction's value by 0.15 eV on average (8% of the mean value), and by over 0.1 eV in 7 of 12, and the other direction's by 0.13 eV on average (6% of the mean value), and by over 0.1 eV in 3 of 11. One ordered boundary or interface at 0 K isn't a real one, which is more disordered and has many routes.", "lab_check": "Too few measurements could be compared to pass or fail our migration barriers in conducting compounds. The mean error of r²SCAN was 1.56 eV for 3 loosely measured activation energies of guests in films of TiN (205% of their size, with all of ours too high). Such measurements disagree widely, and a film may have open gaps between its grains.", "clean_boundary": {"method": "r²SCAN", "crystal": "rock salt", "sigma": 17, "disorientation_deg": 28.07, "energy_J_m2": 2.145, "excess_volume_A": 1.28, "work_of_separation_J_m2": 1.64, "roomiest_hole_radius_A": 2.78, "roomiest_hole_radius_in_the_bulk_A": 1.83, "repeat_in_coincidence_cells": 1, "found_by": "A search of 663 trials on interatomic potentials, ranked by the learned PET-MAD, varied the grains' slide, the boundary's number of atoms and its repeat, at the crystal's composition. r²SCAN relaxed the lowest candidates, and this is the lowest of those that ended soundly, or the simplest that ties with it."}, "doubts": ["Some of these results are doubtful; see the notes after them."], "in_the_perfect_crystal": [{"defect": "the N interstitial", "searched": {"PET-MAD": {"starts": 35, "forms": 3, "paths": 204}, "r²SCAN": {"forms": 3, "paths": 4, "further_tops_looked_at": 3}}, "forms": [{"form": "A", "N_atom_farthest_off_a_site": {"neighbours_A": {"N": [1.34]}, "next_atom_beyond_those_A": 1.93, "Voronoi_volume_A3": 7.8, "from_the_nearest_N_site_A": 0.67, "Bader_charge_e": -1.05}, "over_the_lowest_form_eV": {"r²SCAN": 0.0}}, {"form": "B", "N_atom_farthest_off_a_site": {"neighbours_A": {"N": [1.34]}, "next_atom_beyond_those_A": 1.93, "Voronoi_volume_A3": 7.8, "from_the_nearest_N_site_A": 0.67, "Bader_charge_e": -1.05}, "over_the_lowest_form_eV": {"r²SCAN": 0.0}}, {"form": "C", "N_atom_farthest_off_a_site": {"neighbours_A": {"Ti": [1.86, 1.86, 1.86, 1.87], "N": [2.14, 2.14, 2.14, 2.14]}, "next_atom_beyond_those_A": 3.5, "Voronoi_volume_A3": 6.8, "from_the_nearest_N_site_A": 1.83, "Bader_charge_e": -1.23}, "host_atoms_well_off_their_sites": 1, "over_the_lowest_form_eV": {"r²SCAN": 0.64}}], "main_hops": [{"hop": 1, "between_forms": ["B", "C"], "atoms_that_move_A": [["N", 1.34]], "N_at_the_top": {"neighbours_A": {"N": [1.69, 2.25, 2.25, 2.25], "Ti": [1.87, 1.87, 1.87, 2.16]}, "next_atom_beyond_those_A": 3.2, "Voronoi_volume_A3": 6.9, "Bader_charge_e": -1.08}, "top_over_its_two_ends_eV": {"r²SCAN": [1.24, 0.6]}, "top_over_the_lowest_form_eV": {"r²SCAN": 1.24}}], "lowest_route_in_any_direction": {"hops_in_a_repeat": 2, "repeat_A": 3.0, "highest_hop": 1, "migration_barrier_eV": {"r²SCAN": 1.24, "PBEsol": 1.22, "RPBE": 1.18}}}], "at_the_boundary": [{"defect": "the N interstitial", "searched": {"PET-MAD": {"starts": 136, "forms": 43, "paths": 452}, "r²SCAN": {"forms": 9, "paths": 13, "further_tops_looked_at": 3}}, "forms": [{"form": "A", "N_atom_farthest_off_a_site": {"height_A": 0.53, "neighbours_A": {"Ti": [1.79, 1.81]}, "next_atom_beyond_those_A": 2.78, "Voronoi_volume_A3": 18.9, "from_the_nearest_N_site_A": 2.6, "Bader_charge_e": -1.28}, "host_atoms_well_off_their_sites": 1, "over_the_lowest_form_eV": {"r²SCAN": 0.0}}, {"form": "B", "N_atom_farthest_off_a_site": {"height_A": 0.51, "neighbours_A": {"Ti": [1.8, 1.81]}, "next_atom_beyond_those_A": 2.83, "Voronoi_volume_A3": 18.7, "from_the_nearest_N_site_A": 2.6, "Bader_charge_e": -1.29}, "host_atoms_well_off_their_sites": 1, "over_the_lowest_form_eV": {"r²SCAN": 0.15}}, {"form": "C", "N_atom_farthest_off_a_site": {"height_A": 0.17, "neighbours_A": {"Ti": [1.84, 1.85]}, "next_atom_beyond_those_A": 2.67, "Voronoi_volume_A3": 18.0, "from_the_nearest_N_site_A": 2.43, "Bader_charge_e": -1.37}, "host_atoms_well_off_their_sites": 2, "over_the_lowest_form_eV": {"r²SCAN": 0.37}}, {"form": "D", "N_atom_farthest_off_a_site": {"height_A": 0.0, "neighbours_A": {"Ti": [2.02, 2.03, 2.05, 2.05], "N": [2.4, 2.4, 2.51, 2.52]}, "next_atom_beyond_those_A": 3.43, "Voronoi_volume_A3": 13.8, "from_the_nearest_N_site_A": 2.15, "Bader_charge_e": -1.45}, "host_atoms_well_off_their_sites": 1, "over_the_lowest_form_eV": {"r²SCAN": 0.64}}, {"form": "E", "N_atom_farthest_off_a_site": {"height_A": 0.0, "neighbours_A": {"Ti": [1.85, 1.85]}, "next_atom_beyond_those_A": 2.55, "Voronoi_volume_A3": 18.3, "from_the_nearest_N_site_A": 2.32, "Bader_charge_e": -1.37}, "host_atoms_well_off_their_sites": 1, "over_the_lowest_form_eV": {"r²SCAN": 0.73}}, {"form": "F", "N_atom_farthest_off_a_site": {"height_A": 0.04, "neighbours_A": {"Ti": [1.9, 1.91]}, "next_atom_beyond_those_A": 2.75, "Voronoi_volume_A3": 16.9, "from_the_nearest_N_site_A": 2.66, "Bader_charge_e": -1.42}, "host_atoms_well_off_their_sites": 2, "over_the_lowest_form_eV": {"r²SCAN": 1.06}}, {"form": "G", "N_atom_farthest_off_a_site": {"height_A": 0.48, "neighbours_A": {"N": [1.41]}, "next_atom_beyond_those_A": 2.04, "Voronoi_volume_A3": 11.8, "from_the_nearest_N_site_A": 1.15, "Bader_charge_e": -0.95}, "host_atoms_well_off_their_sites": 1, "over_the_lowest_form_eV": {"r²SCAN": 1.53}}, {"form": "H", "N_atom_farthest_off_a_site": {"height_A": 0.31, "neighbours_A": {"N": [1.43]}, "next_atom_beyond_those_A": 1.98, "Voronoi_volume_A3": 16.5, "from_the_nearest_N_site_A": 1.57, "Bader_charge_e": -0.87}, "host_atoms_well_off_their_sites": 1, "over_the_lowest_form_eV": {"r²SCAN": 2.15}}], "main_hops": [{"hop": 1, "between_forms": ["C", "E"], "atoms_that_move_A": [["N", 1.34]], "N_at_the_top": {"height_A": 0.29, "neighbours_A": {"Ti": [1.81]}, "next_atom_beyond_those_A": 2.18, "Voronoi_volume_A3": 17.7, "Bader_charge_e": -1.43}, "top_over_its_two_ends_eV": {"r²SCAN": [0.51, 0.16]}, "top_over_the_lowest_form_eV": {"r²SCAN": 0.88}}, {"hop": 2, "between_forms": ["C", "C"], "atoms_that_move_A": [["N", 2.14], ["Ti", 1.08], ["Ti", 1.08]], "N_at_the_top": {"height_A": 0.29, "neighbours_A": {"Ti": [1.81]}, "next_atom_beyond_those_A": 2.19, "Voronoi_volume_A3": 17.7, "Bader_charge_e": -1.43}, "top_over_its_two_ends_eV": {"r²SCAN": [0.51, 0.51]}, "top_over_the_lowest_form_eV": {"r²SCAN": 0.88}}, {"hop": 3, "between_forms": ["A", "C"], "atoms_that_move_A": [["Ti", 0.96], ["N", 0.84]], "Ti_at_the_top": {"height_A": 1.41, "neighbours_A": {"N": [1.99, 2.12, 2.16, 2.26]}, "next_atom_beyond_those_A": 2.52, "Voronoi_volume_A3": 12.3, "Bader_charge_e": 1.92}, "top_over_its_two_ends_eV": {"r²SCAN": [0.92, 0.55]}, "top_over_the_lowest_form_eV": {"r²SCAN": 0.92}}, {"hop": 4, "between_forms": ["E", "D"], "atoms_that_move_A": [["N", 1.17]], "N_at_the_top": {"height_A": 0.11, "neighbours_A": {"Ti": [1.81, 1.92]}, "next_atom_beyond_those_A": 2.33, "Voronoi_volume_A3": 17.1, "Bader_charge_e": -1.36}, "top_over_its_two_ends_eV": {"r²SCAN": [0.38, 0.47]}, "top_over_the_lowest_form_eV": {"r²SCAN": 1.1}}, {"hop": 5, "between_forms": ["D", "A"], "atoms_that_move_A": [["N", 3.09], ["N", 2.95], ["N", 2.49]], "N_at_the_top": {"height_A": 0.67, "neighbours_A": {"Ti": [1.92, 2.0, 2.08]}, "next_atom_beyond_those_A": 2.48, "Voronoi_volume_A3": 16.3, "Bader_charge_e": -1.47, "moment_muB": 0.01}, "top_over_its_two_ends_eV": {"r²SCAN": [2.95, 3.59]}, "top_over_the_lowest_form_eV": {"r²SCAN": 3.59}}], "lowest_route_along_[001]": {"hops_in_a_repeat": 2, "repeat_A": {"[001]": 4.23, "[1-40]": 0.0}, "highest_hop": 2, "migration_barrier_eV": {"r²SCAN": 0.88, "PBEsol": 0.81, "RPBE": 1.0}}, "lowest_route_along_[1-40]": {"hops_in_a_repeat": 4, "repeat_A": {"[001]": 2.12, "[1-40]": 8.72}, "highest_hop": 5, "migration_barrier_eV": {"r²SCAN": 3.59, "PBEsol": 3.48, "RPBE": 3.48}}}], "result": {"in the perfect crystal": {"migration_barrier_eV": {"r²SCAN": 1.24, "PBEsol": 1.22, "RPBE": 1.18}}, "along [001]": {"migration_barrier_eV": {"r²SCAN": 0.88, "PBEsol": 0.81, "RPBE": 1.0}}, "along [1-40]": {"migration_barrier_eV": {"r²SCAN": 3.59, "PBEsol": 3.48, "RPBE": 3.48}}, "segregation_energy_eV_negative_if_bound": {"r²SCAN": -4.73, "PBEsol": -4.19, "RPBE": -4.2}, "easiest_top_over_the_lowest_state_in_the_perfect_crystal_eV": {"r²SCAN": -3.85, "PBEsol": -3.38, "RPBE": -3.21}, "easiest_direction_less_the_perfect_crystal_eV": {"r²SCAN": -0.36, "PBEsol": -0.41, "RPBE": -0.18}, "agreement": "The methods agree on the sign. In r²SCAN, PBEsol and RPBE the migration barrier is lower along the boundary. They span 0.23 eV, or 56% of the largest.", "with_the_segregation_energy_counted": {"about": "That difference plus the segregation energy is the change in the activation energy of the flux that this defect carries, while it's dilute and in equilibrium with the perfect crystal. A strongly bound one soon fills its sites, and then gains less. Another defect may carry more.", "easiest_direction_less_the_perfect_crystal_eV": {"r²SCAN": -5.09, "PBEsol": -4.6, "RPBE": -4.39}, "agreement": "The methods agree on the sign. In r²SCAN, PBEsol and RPBE that flux has a lower activation energy along the boundary. They span 0.70 eV, or 14% of the largest."}, "log10_rates": {"about": "The common logarithm of (kT/h) exp(−E/kT), per second, with that migration barrier as E. The prefactor is assumed, and entropies and correlation are left out, so it may be off by a few powers of ten. It's for a defect that is already there.", "at_100_C": {"easiest direction": {"r²SCAN": 1.0, "PBEsol": 2.0, "RPBE": -0.6, "spread": 2.6}, "perfect crystal": {"r²SCAN": -3.9, "PBEsol": -3.6, "RPBE": -3.0, "spread": 0.9}}, "at_400_C": {"easiest direction": {"r²SCAN": 6.6, "PBEsol": 7.1, "RPBE": 5.7, "spread": 1.4}, "perfect crystal": {"r²SCAN": 3.9, "PBEsol": 4.0, "RPBE": 4.3, "spread": 0.4}}}}, "structures": {"of": "the N interstitial, at the boundary, relaxed in r²SCAN", "cell_A": [[8.4644, 0.0, 0.0], [2.1161, 8.7249, 0.0], [0.0, 0.0, 26.163]], "boundary_at_z_A": 13.08, "symbols": "Ti Ti Ti Ti Ti Ti Ti Ti N N N N N N N N N N N N Ti Ti Ti Ti Ti Ti Ti Ti Ti Ti Ti Ti Ti Ti Ti Ti Ti Ti Ti Ti Ti Ti Ti Ti Ti Ti Ti Ti Ti Ti Ti Ti Ti Ti Ti Ti Ti Ti Ti Ti Ti Ti Ti Ti Ti Ti Ti Ti Ti Ti Ti Ti Ti Ti Ti Ti Ti Ti Ti Ti Ti Ti Ti Ti Ti Ti Ti Ti Ti Ti Ti Ti Ti Ti Ti Ti Ti Ti Ti Ti Ti Ti Ti Ti N N N N N N N N N N N N N N N N N N N N N N N N N N N N N N N N N N N N N N N N N N N N N N N N N N N N N N N N N N N N N N N N N N N N N N N N N N N N N N N N N", "lowest_form_A": [[-1.06, 4.93, 0.98], [1.06, 2.97, 1.51], [3.17, 2.97, 24.66], [1.06, 4.93, 25.18], [3.17, 4.93, 0.98], [5.29, 2.97, 1.51], [7.41, 2.97, 24.66], [5.29, 4.93, 25.18], [1.06, 5.06, 0.97], [3.17, 2.99, 1.31], [1.06, 0.97, 1.86], [3.17, 0.97, 24.3], [1.06, 2.99, 24.85], [-1.06, 5.06, 25.19], [5.29, 5.06, 0.97], [7.41, 2.99, 1.31], [5.29, 0.97, 1.86], [7.41, 0.97, 24.3], [5.29, 2.99, 24.85], [3.17, 5.06, 25.19], [3.17, 1.03, 2.04], [-1.06, 7.8, 2.54], [1.06, 5.73, 2.87], [3.17, 3.62, 3.48], [1.06, 1.56, 3.99], [1.06, 8.21, 4.53], [-1.06, 6.17, 4.97], [1.06, 4.13, 5.46], [3.17, 2.09, 5.99], [1.06, 0.03, 6.54], [1.06, 6.71, 7.08], [-1.06, 4.66, 7.61], [1.06, 2.62, 8.1], [3.17, 0.57, 8.54], [-1.06, 7.23, 9.09], [1.06, 5.17, 9.59], [3.17, 3.05, 10.18], [1.07, 0.99, 10.53], [1.06, 7.76, 11.03], [-1.06, 5.8, 11.57], [1.06, 3.86, 12.09], [3.17, 3.32, 13.94], [1.14, 5.7, 14.58], [-1.04, 7.64, 15.14], [3.17, 0.92, 15.29], [1.04, 2.96, 15.96], [-1.06, 5.07, 16.57], [1.05, 7.13, 17.08], [1.11, 0.48, 17.63], [3.17, 2.52, 18.07], [1.08, 4.59, 18.54], [-1.06, 6.63, 19.07], [3.17, -0.04, 19.68], [1.05, 2.03, 20.17], [3.17, 4.08, 20.7], [1.06, 6.12, 21.2], [-1.06, 8.18, 21.63], [3.18, 1.53, 22.17], [1.06, 3.6, 22.68], [-1.06, 5.71, 23.29], [1.06, 7.78, 23.62], [1.06, 1.02, 24.13], [7.41, 1.03, 2.04], [3.17, 7.8, 2.54], [5.29, 5.73, 2.87], [7.41, 3.62, 3.48], [5.29, 1.56, 3.99], [5.29, 8.21, 4.53], [3.17, 6.17, 4.97], [5.29, 4.13, 5.46], [7.41, 2.08, 5.99], [5.29, 0.03, 6.53], [5.29, 6.71, 7.08], [3.17, 4.67, 7.6], [5.29, 2.62, 8.1], [7.41, 0.57, 8.55], [3.17, 7.24, 9.08], [5.29, 5.17, 9.59], [7.4, 3.05, 10.19], [5.28, 0.98, 10.53], [5.29, 7.77, 11.04], [3.18, 5.8, 11.57], [5.29, 3.86, 12.09], [7.41, 3.79, 14.05], [5.2, 5.68, 14.59], [3.16, 7.67, 15.15], [7.4, 0.88, 15.65], [5.31, 2.96, 15.96], [3.18, 5.08, 16.54], [5.3, 7.14, 17.1], [5.23, 0.49, 17.62], [7.41, 2.55, 18.06], [5.27, 4.57, 18.55], [3.17, 6.64, 19.08], [7.41, -0.03, 19.63], [5.3, 2.03, 20.17], [7.41, 4.08, 20.69], [5.29, 6.12, 21.19], [3.17, 8.17, 21.63], [7.4, 1.53, 22.17], [5.29, 3.6, 22.68], [3.17, 5.7, 23.29], [5.29, 7.78, 23.62], [5.29, 1.02, 24.13], [1.06, 7.73, 2.43], [-1.06, 5.69, 2.92], [1.06, 3.6, 3.43], [3.17, 1.55, 3.96], [-1.06, 8.23, 4.49], [1.06, 6.18, 5.0], [3.17, 4.14, 5.53], [1.06, 2.09, 6.04], [3.17, 0.03, 6.53], [-1.06, 6.7, 7.04], [1.06, 4.65, 7.54], [3.17, 2.61, 8.06], [1.06, 0.56, 8.57], [1.06, 7.24, 9.11], [-1.06, 5.18, 9.64], [1.06, 3.1, 10.15], [3.17, 1.06, 10.6], [-1.06, 7.81, 11.21], [1.06, 5.79, 11.78], [3.17, 3.82, 12.03], [1.04, 3.63, 14.03], [-1.06, 5.68, 14.41], [1.06, 7.7, 14.95], [1.03, 0.95, 15.57], [3.17, 3.0, 16.03], [1.06, 5.09, 16.51], [-1.06, 7.15, 17.05], [3.17, 0.47, 17.6], [1.06, 2.52, 18.09], [-1.06, 4.58, 18.61], [1.06, 6.63, 19.13], [1.06, -0.03, 19.63], [3.17, 2.03, 20.12], [1.06, 4.08, 20.63], [-1.06, 6.14, 21.16], [1.06, 8.19, 21.68], [1.06, 1.51, 22.2], [3.17, 3.58, 22.73], [1.06, 5.66, 23.24], [-1.06, 7.72, 23.73], [5.29, 7.73, 2.43], [3.17, 5.69, 2.92], [5.29, 3.6, 3.43], [7.41, 1.55, 3.96], [3.17, 8.23, 4.49], [5.29, 6.18, 5.0], [7.4, 4.14, 5.53], [5.29, 2.09, 6.04], [7.41, 0.03, 6.54], [3.17, 6.7, 7.03], [5.29, 4.65, 7.54], [7.41, 2.6, 8.07], [5.29, 0.56, 8.58], [5.29, 7.24, 9.12], [3.17, 5.2, 9.63], [5.29, 3.1, 10.15], [7.4, 1.05, 10.64], [3.17, 7.82, 11.21], [5.29, 5.79, 11.78], [7.41, 3.73, 12.09], [5.3, 3.62, 14.03], [3.17, 5.69, 14.43], [5.28, 7.64, 15.01], [5.31, 0.93, 15.56], [7.4, 3.0, 15.99], [5.28, 5.09, 16.51], [3.17, 7.15, 17.06], [7.41, 0.47, 17.58], [5.29, 2.52, 18.09], [3.17, 4.57, 18.61], [5.29, 6.63, 19.14], [5.29, -0.04, 19.62], [7.4, 2.03, 20.12], [5.29, 4.08, 20.63], [3.17, 6.14, 21.16], [5.29, 8.18, 21.7], [5.29, 1.51, 22.2], [7.41, 3.58, 22.73], [5.29, 5.66, 23.24], [3.17, 7.72, 23.73], [3.17, 1.54, 13.61]], "top_of_the_easiest_route_A": [[-1.06, 4.93, 0.98], [1.06, 2.97, 1.51], [3.17, 2.97, 24.66], [1.06, 4.93, 25.18], [3.17, 4.93, 0.98], [5.29, 2.97, 1.51], [7.41, 2.97, 24.66], [5.29, 4.93, 25.18], [1.06, 5.06, 0.97], [3.17, 2.99, 1.31], [1.06, 0.97, 1.86], [3.17, 0.97, 24.3], [1.06, 2.99, 24.85], [-1.06, 5.06, 25.19], [5.29, 5.06, 0.97], [7.41, 2.99, 1.31], [5.29, 0.97, 1.86], [7.41, 0.97, 24.3], [5.29, 2.99, 24.85], [3.17, 5.06, 25.19], [3.18, 1.02, 2.04], [-1.05, 7.79, 2.55], [1.06, 5.71, 2.88], [3.18, 3.6, 3.49], [1.07, 1.54, 4.0], [1.07, 8.18, 4.54], [-1.04, 6.12, 4.99], [1.07, 4.08, 5.48], [3.19, 2.03, 6.02], [1.08, -0.02, 6.51], [1.07, 6.64, 7.06], [-1.03, 4.61, 7.63], [1.07, 2.53, 8.15], [3.16, 0.5, 8.57], [-0.98, 7.15, 9.1], [1.09, 5.14, 9.61], [3.17, 2.94, 10.23], [1.05, 0.87, 10.8], [1.22, 7.8, 11.34], [-1.02, 5.75, 11.6], [1.06, 3.78, 12.12], [3.16, 3.85, 14.06], [1.04, 5.8, 14.56], [-1.08, 7.74, 15.11], [3.15, 0.95, 15.61], [1.05, 3.06, 15.95], [-1.09, 5.17, 16.55], [1.1, 7.21, 17.07], [1.03, 0.5, 17.57], [3.14, 2.61, 18.04], [1.03, 4.66, 18.54], [-1.08, 6.7, 19.06], [3.16, 0.03, 19.6], [1.04, 2.08, 20.16], [3.16, 4.12, 20.68], [1.04, 6.16, 21.18], [-1.07, 8.21, 21.63], [3.16, 1.56, 22.16], [1.05, 3.62, 22.68], [-1.06, 5.72, 23.29], [1.05, 7.8, 23.61], [1.06, 1.03, 24.12], [7.41, 1.02, 2.05], [3.18, 7.79, 2.55], [5.3, 5.71, 2.88], [7.41, 3.6, 3.49], [5.3, 1.54, 4.0], [5.3, 8.18, 4.54], [3.19, 6.13, 4.99], [5.31, 4.08, 5.48], [7.42, 2.04, 6.0], [5.3, -0.02, 6.56], [5.33, 6.65, 7.09], [3.19, 4.58, 7.61], [5.32, 2.56, 8.13], [7.46, 0.47, 8.58], [3.17, 7.16, 9.04], [5.32, 5.08, 9.6], [7.44, 3.0, 10.23], [5.32, 0.9, 10.55], [5.34, 7.66, 11.01], [3.21, 5.69, 11.57], [5.31, 3.78, 12.11], [7.4, 3.84, 14.07], [5.25, 5.83, 14.54], [2.96, 8.09, 14.33], [7.36, 0.98, 15.62], [5.25, 3.05, 15.95], [3.15, 5.22, 16.57], [5.18, 7.22, 17.05], [5.26, 0.56, 17.59], [7.39, 2.62, 18.04], [5.27, 4.66, 18.53], [3.15, 6.68, 19.14], [7.38, 0.03, 19.61], [5.27, 2.07, 20.15], [7.39, 4.12, 20.69], [5.28, 6.16, 21.18], [3.16, 8.21, 21.63], [7.4, 1.56, 22.17], [5.28, 3.62, 22.68], [3.17, 5.73, 23.28], [5.29, 7.8, 23.61], [5.28, 1.03, 24.12], [1.06, 7.72, 2.44], [-1.05, 5.67, 2.93], [1.06, 3.58, 3.44], [3.18, 1.52, 3.97], [-1.05, 8.2, 4.5], [1.07, 6.14, 5.0], [3.19, 4.09, 5.53], [1.07, 2.04, 6.06], [3.19, -0.02, 6.55], [-1.03, 6.64, 7.05], [1.08, 4.59, 7.57], [3.19, 2.53, 8.1], [1.08, 0.49, 8.62], [1.09, 7.18, 9.17], [-1.03, 5.12, 9.66], [1.08, 3.01, 10.19], [3.19, 0.95, 10.69], [-1.0, 7.75, 11.25], [1.1, 5.73, 11.8], [3.19, 3.64, 12.13], [1.05, 3.72, 14.07], [-1.08, 5.78, 14.36], [1.01, 7.78, 15.01], [1.02, 1.05, 15.54], [3.15, 3.1, 15.99], [1.03, 5.18, 16.51], [-1.09, 7.24, 17.02], [3.15, 0.55, 17.56], [1.03, 2.59, 18.08], [-1.08, 4.65, 18.6], [1.04, 6.69, 19.12], [1.04, 0.02, 19.61], [3.16, 2.08, 20.11], [1.04, 4.13, 20.62], [-1.07, 6.18, 21.15], [1.04, 8.23, 21.66], [1.05, 1.54, 22.19], [3.17, 3.6, 22.72], [1.05, 5.68, 23.24], [-1.06, 7.73, 23.72], [5.3, 7.72, 2.44], [3.18, 5.67, 2.93], [5.3, 3.58, 3.44], [7.42, 1.52, 3.97], [3.19, 8.2, 4.49], [5.3, 6.14, 5.01], [7.42, 4.09, 5.54], [5.3, 2.04, 6.05], [7.43, -0.02, 6.55], [3.19, 6.63, 7.03], [5.31, 4.59, 7.55], [7.43, 2.54, 8.09], [5.31, 0.49, 8.6], [5.33, 7.16, 9.11], [3.2, 5.1, 9.63], [5.3, 3.02, 10.17], [7.4, 1.0, 10.58], [3.29, 7.58, 10.99], [5.32, 5.7, 11.76], [7.41, 3.66, 12.12], [5.27, 3.72, 14.06], [3.14, 5.82, 14.3], [5.23, 7.82, 14.9], [5.26, 1.04, 15.5], [7.38, 3.1, 16.0], [5.26, 5.19, 16.49], [3.14, 7.22, 17.09], [7.38, 0.55, 17.57], [5.27, 2.6, 18.08], [3.15, 4.65, 18.6], [5.26, 6.69, 19.11], [5.27, 0.02, 19.61], [7.39, 2.08, 20.11], [5.27, 4.13, 20.62], [3.16, 6.17, 21.18], [5.28, 8.23, 21.66], [5.28, 1.54, 22.19], [7.4, 3.6, 22.72], [5.28, 5.68, 23.24], [3.17, 7.73, 23.73], [0.32, 0.17, 12.79]]}, "notes_on_the_results": {"doubts": ["For the N interstitial, at the boundary: its highest hop along [1-40] moves 3 atoms at once, by 8.5 Å in all, in a cell only 8.5 Å wide, so its barrier may depend on that width."]}, "run_times": ["search for forms and paths on the learned potential PET-MAD, 2 runs (129 to 185 atoms): 46 to 9,819 s each on 16 vCPUs (AMD EPYC).", "r²SCAN relaxations of forms, paths and saddles in the DFT code, 33 runs (129 to 185 atoms): 230 to 7,216 s each on 8 vCPUs (AMD EPYC, AMD EPYC 9755, Intel Xeon).", "search for forms and paths on the learned potential PET-MAD, 21 runs (129 to 185 atoms): 2 to 3,352 s each on 8 vCPUs (AMD EPYC, Intel Xeon).", "r²SCAN single point, with a search for lower electronic states, in the DFT code, 18 runs (129 to 185 atoms): 29 to 85 s each on one H100.", "PBEsol stresses of the perfect crystal, for its lattice, in the DFT code (2 atoms): 5 s on 16 vCPUs (AMD EPYC).", "PBEsol single point, with a search for lower electronic states, in the DFT code, 7 runs (129 to 185 atoms): 19 to 39 s each on one H100.", "RPBE stresses of the perfect crystal, for its lattice, in the DFT code (2 atoms): 5 s on 16 vCPUs (AMD EPYC).", "RPBE single point, with a search for lower electronic states, in the DFT code, 7 runs (129 to 185 atoms): 18 to 58 s each on one H100.", "r²SCAN relaxations of forms, paths and saddles in the DFT code, 5 runs (129 atoms): 23 to 41 s each on one H100.", "force constants on the learned potential PET-MAD, from which DFT's optimiser starts, 2 runs (129 atoms): 42 to 43 s each on 8 vCPUs (AMD EPYC 9755).", "r²SCAN single point, with a search for lower electronic states, in the DFT code (128 atoms): 316 s on 16 vCPUs (AMD EPYC).", "PBEsol single point, with a search for lower electronic states, in the DFT code (128 atoms): 151 s on 16 vCPUs (AMD EPYC).", "RPBE single point, with a search for lower electronic states, in the DFT code (128 atoms): 141 s on 16 vCPUs (AMD EPYC)."]}